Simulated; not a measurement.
{"material": "Fdd2 Y₃Ge₅(001) on F-43m BAs(110)", "family": "metals on semiconductors and insulators", "design": {"substrate": "BAs", "film": "Y3Ge5", "fit": 1}, "method": "One abrupt interface between two stoichiometric slabs in vacuum, at 0 K, with the film strained to the substrate. Indices are on the axes of each space group's standard setting. Each crystal was relaxed beforehand in r²SCAN+rVV10 in VASP. The learned potential PET-MAD ranked its faces and endings, and with D3 chose the arrangement, and but for magnetic metals and some other magnets set the film's thinning and inner displacements and each slab's far face, which DFT holds as they are. r²SCAN+rVV10 in our DFT code (PAW, 480 eV, dipole correction) relaxed up to 6 Å on each side of the interface, and the same atoms of each slab alone, for up to three pairs of endings. The values are those of the pair with the highest work of separation less the cost of its two cuts, which is the potential's less what the bare slabs gain in DFT. Band edges are those of the unstrained bulk crystals in HSE06, plus any spin–orbit shift from r²SCAN in VASP, lined up by the atoms' potentials in each slab's middle, and followed to the interface along any field there.", "check_against_measurements": {"summary": "The barriers were compared with published measurements on 249 pairs, whatever face was measured and with a pair's two barriers related by its measured gap, and were 0.45 eV off for electrons and 0.53 for holes (root mean square), with the largest misses on wide gaps. Their differences between two substrates under one metal beat predicting none, though for electrons only narrowly without the gaps of over 5 eV, but those between two metals on one substrate didn't: they were 0.44 eV off against 0.38, though 70% of those measured at 0.2 eV or more had the right sign. The works were compared with those of 62 pairs, mostly from liquid drops on ceramics or glass and then raised by 28% (the median by which the solid metals' calculated surface energies exceed their liquids' measured surface tensions), and were 0.76 J/m² too high on average, most of all on nitrides, SiC and diamond, and their differences were worse than predicting none (1.04 against 0.54 J/m²). The dipole is unchecked. Where two metals' barriers were calculated to differ by 0.65 eV or more, the measured difference was typically a third of that, so a ranking of metals is the calculation's, and may not hold in real contacts. The 25 electron barriers that were calculated at 0.6 eV or less, with 1.5 eV or more for holes, were 0.5 eV too low on average. About a fifth of the library was added after this comparison: most of its magnets, ordered alloys and semimetals, every crystal of over 24 atoms, and those with Pr, Nd or a noble gas. Eleven electron barriers with those metals, seven of them Cr's, were then 0.77 eV off, or 0.43 without Cr on BN, which was 2.2 eV too low. Three more were stopped unfinished.", "properties": {"electron barrier": {"bar": "missed, with an error in a change of substrate of 0.63 eV, against a bar of 0.40 and 1.31 for predicting no change", "least_change_taken_as_resolved": "0.65 eV"}, "hole barrier": {"bar": "missed, with an error in a change of substrate of 0.80 eV, against a bar of 0.40 and 1.71 for predicting no change", "least_change_taken_as_resolved": "0.8 eV"}}, "failed": {"a barrier's change between two metals on one substrate": "an error of 0.44 eV, against a bar of 0.40 and 0.38 for predicting no change", "work of separation": "an error in a change of 1.04 J/m², against a bar of 0.45 and 0.54 for predicting no change"}}, "known_limit": "Against measurements of liquid metals on crystals with a gap, this method's works of separation did worse than predicting no change. They are those of ideal, clean faces, and can be many times the measured ones, above all on diamond, SiC and nitrides. Our DFT code often warns that a k-mesh, which is shifted off Γ, lacks the crystal's symmetry. For 107 bulk crystals with that warning, the HSE06 gaps were within 0.1 eV of VASP's. Its effect on the slabs is untested.", "warnings": ["Nothing tests how far the two crystals would react in time, or whether this interface could be grown. Other faces, endings or oxygen contents can give very different values."], "caution": "Some of these results are doubtful; see the notes after them.", "substrate": {"formula": "BAs", "space_group": "F-43m", "lattice_lengths_A": [4.78, 4.78, 4.78], "face": "(110)", "cells_in_the_ending": 1, "outer_planes_before_relaxing": "BAs, BAs at 1.7 Å", "on_the_relaxed_bare_face": "each element's outermost atom lies at a depth of 0.0 Å for As and 0.5 Å for B", "hse06_gap_eV": 1.75, "r2scan_rvv10_gap_without_spin_orbit_coupling_eV": 1.34, "spin_orbit_coupling_included": true, "bare_ionisation_energy_eV": 5.45, "bare_electron_affinity_eV": 3.69}, "film": {"formula": "Y3Ge5", "space_group": "Fdd2", "lattice_lengths_A": [5.744, 17.311, 13.691], "face": "(001)", "cells_in_the_ending": 1, "outer_planes_before_relaxing": "Ge₂, Ge at 0.5 Å, Y₃ at 1.4 Å, Ge₂ at 2.5 Å", "on_the_relaxed_bare_face": "each element's outermost atom lies at a depth of 0.0 Å for Ge and 1.2 Å for Y", "note": "The lattice lengths are the unstrained crystal's, and the bare levels the strained film's.", "bare_work_function_eV": 4.36}, "fit": "2 cells of Y₃Ge₅(001) on 6 of BAs(110), with [100] along [1-1-2], in 97.0 Å² and 232 atoms; the film is strained by +1.9% and −4.3% in the plane and +1.1% along its normal", "values": {"electron_barrier_eV": 1.39, "hole_barrier_eV": 0.36, "work_of_separation_J_per_m2": 1.44, "shortest_distance_across_A": 2.02, "interface_dipole_eV": -0.73}, "standard_errors": {}, "definitions": {"electron_barrier_eV": "The substrate's conduction edge less the Fermi level.", "hole_barrier_eV": "The Fermi level less the substrate's valence edge.", "work_of_separation_J_per_m2": "The energy to part the interface into two relaxed slabs, with the film still strained.", "shortest_distance_across_A": "The shortest distance between an atom of the substrate and one of the film.", "interface_dipole_eV": "How far joining raises the film's levels against the substrate's, from where a common vacuum level puts them."}, "search": ["the learned potential PET-MAD, with D3's dispersion, relaxed 32 placings, and has a work of separation of 1.53 J/m² for this one", "BAs ends, before relaxing and in one cell of its face, in BAs, BAs at 1.7 Å", "Y₃Ge₅ ends, before relaxing and in one cell of its face, in Ge₂, Ge at 0.5 Å, Y₃ at 1.4 Å, Ge₂ at 2.5 Å"], "other_endings": [], "bonding": "shortest distance across 2.02 Å (Ge–B, the film's atom first); contacts within 1.17 times their covalent radii and 0.7 Å of both atoms' shortest: Ge–B 6.2 per nm² at 2.02–2.30 Å, Ge–As 3.1 per nm² at 2.50–2.65 Å, Y–As 4.1 per nm² at 2.82–3.19 Å", "structure": {"cell_A": [[3.38, 4.78, 0.0], [-13.521, 9.561, 0.0], [0.0, 0.0, 50.4]], "symbols": "B As B As B As B As B As B As B As B As B As B As B As B As B As B As B As B As B As B As B As B As B As B As B As B As B As B As B As B As B As B As B As B As B As B As B As B As B As B As B As B As B As B As B As B As B As B As B As B As B As B As B As B As B As B As B As B As B As B As B As B As B As B As B As B As B As B As B As B As B As B As B As B As B As B As B As B As B As B As B As B As B As B As B As B As Ge Ge Y Y Y Ge Ge Ge Ge Ge Y Y Y Ge Ge Ge Ge Ge Y Y Y Ge Ge Ge Ge Ge Y Y Y Ge Ge Ge Ge Ge Y Y Y Ge Ge Ge Ge Ge Y Y Y Ge Ge Ge Ge Ge Y Y Y Ge Ge Ge Ge Ge Y Y Y Ge Ge Ge", "substrate_atoms": 168, "positions_from_the_learned_potential_A": [[-8.45, 11.68, 7.42], [-10.14, 10.68, 6.9], [-10.14, 14.34, 8.72], [-11.83, 8.39, 8.74], [-8.45, 11.94, 10.44], [-10.14, 10.75, 10.42], [-10.14, 9.56, 12.12], [-8.45, 13.15, 12.12], [-8.45, 11.95, 13.81], [-10.14, 10.76, 13.81], [-10.14, 9.56, 15.5], [-11.83, 8.37, 15.5], [-8.45, 11.95, 17.19], [-10.14, 10.76, 17.19], [-10.14, 14.34, 18.88], [-11.83, 8.37, 18.88], [-8.45, 11.95, 20.57], [-10.14, 10.76, 20.57], [-10.14, 9.56, 22.26], [-11.83, 8.37, 22.26], [-8.45, 11.95, 23.95], [-10.14, 10.76, 23.95], [-10.16, 9.57, 25.63], [-8.45, 13.14, 25.62], [-8.46, 11.93, 27.28], [-10.17, 10.78, 27.32], [-10.19, 9.58, 28.98], [-8.44, 13.05, 28.98], [-5.07, 6.9, 7.42], [-6.76, 5.9, 6.9], [-6.76, 9.56, 8.72], [-5.07, 8.39, 8.74], [-5.07, 7.16, 10.44], [-6.76, 5.97, 10.42], [-6.76, 4.78, 12.12], [-5.07, 8.37, 12.12], [-5.07, 7.17, 13.81], [-6.76, 5.98, 13.81], [-6.76, 4.78, 15.5], [-5.07, 8.37, 15.5], [-5.07, 7.17, 17.19], [-6.76, 5.98, 17.19], [-6.76, 9.56, 18.88], [-5.07, 8.37, 18.88], [-5.07, 7.17, 20.57], [-6.76, 5.98, 20.57], [-6.76, 4.78, 22.26], [-5.07, 8.37, 22.26], [-5.07, 7.17, 23.95], [-6.76, 5.98, 23.95], [-6.75, 4.79, 25.63], [-5.05, 8.38, 25.63], [-5.03, 7.19, 27.33], [-6.76, 6.02, 27.31], [-6.66, 4.92, 29.04], [-5.08, 8.44, 29.02], [-8.45, 6.9, 7.42], [-6.76, 10.68, 6.9], [-10.14, 9.56, 8.72], [-8.45, 8.39, 8.74], [-8.45, 7.16, 10.44], [-6.76, 10.75, 10.42], [-6.76, 9.56, 12.12], [-8.45, 8.37, 12.12], [-8.45, 7.17, 13.81], [-6.76, 10.76, 13.81], [-6.76, 9.56, 15.5], [-8.45, 8.37, 15.5], [-8.45, 7.17, 17.19], [-6.76, 10.76, 17.19], [-10.14, 9.56, 18.88], [-8.45, 8.37, 18.88], [-8.45, 7.17, 20.57], [-6.76, 10.76, 20.57], [-6.76, 9.56, 22.26], [-8.45, 8.37, 22.26], [-8.45, 7.17, 23.95], [-6.76, 10.76, 23.95], [-6.75, 9.56, 25.63], [-8.45, 8.39, 25.62], [-8.44, 7.21, 27.3], [-6.75, 10.79, 27.29], [-6.75, 9.63, 29.0], [-8.47, 8.42, 28.96], [-1.69, 6.9, 7.42], [-3.38, 5.9, 6.9], [-3.38, 9.56, 8.72], [-5.07, 3.61, 8.74], [-1.69, 7.16, 10.44], [-3.38, 5.97, 10.42], [-3.38, 4.78, 12.12], [-1.69, 8.37, 12.12], [-1.69, 7.17, 13.81], [-3.38, 5.98, 13.81], [-3.38, 4.78, 15.5], [-5.07, 3.59, 15.5], [-1.69, 7.17, 17.19], [-3.38, 5.98, 17.19], [-3.38, 9.56, 18.88], [-5.07, 3.59, 18.88], [-1.69, 7.17, 20.57], [-3.38, 5.98, 20.57], [-3.38, 4.78, 22.26], [-5.07, 3.59, 22.26], [-1.69, 7.17, 23.95], [-3.38, 5.98, 23.95], [-3.36, 4.8, 25.64], [-5.06, 3.62, 25.63], [-1.65, 7.22, 27.32], [-3.32, 6.02, 27.35], [-3.18, 4.76, 28.98], [-4.99, 3.72, 29.02], [-11.83, 11.68, 7.42], [-0.0, 1.12, 6.9], [-0.0, 4.78, 8.72], [1.69, 3.61, 8.74], [-11.83, 11.94, 10.44], [0.0, 1.19, 10.42], [0.0, 0.0, 12.12], [1.69, 3.59, 12.12], [1.69, 2.39, 13.81], [0.0, 1.2, 13.81], [0.0, 0.0, 15.5], [1.69, 3.59, 15.5], [-11.83, 11.95, 17.19], [0.0, 1.2, 17.19], [-0.0, 4.78, 18.88], [1.69, 3.59, 18.88], [1.69, 2.39, 20.57], [0.0, 1.2, 20.57], [0.0, 0.0, 22.26], [1.69, 3.59, 22.26], [1.69, 2.39, 23.95], [-0.0, 1.2, 23.95], [-10.15, 14.3, 25.6], [1.67, 3.57, 25.64], [1.63, 2.37, 27.35], [-0.01, 1.11, 27.29], [-10.19, 14.16, 28.93], [1.59, 3.51, 29.13], [-1.69, 2.12, 7.42], [-0.0, 5.9, 6.9], [-3.38, 4.78, 8.72], [-1.69, 3.61, 8.74], [-1.69, 2.38, 10.44], [0.0, 5.97, 10.42], [0.0, 4.78, 12.12], [-1.69, 3.59, 12.12], [-1.69, 2.39, 13.81], [0.0, 5.98, 13.81], [0.0, 4.78, 15.5], [-1.69, 3.59, 15.5], [-1.69, 2.39, 17.19], [0.0, 5.98, 17.19], [-3.38, 4.78, 18.88], [-1.69, 3.59, 18.88], [-1.69, 2.39, 20.57], [0.0, 5.98, 20.57], [0.0, 4.78, 22.26], [-1.69, 3.59, 22.26], [-1.69, 2.39, 23.95], [-0.0, 5.98, 23.95], [-0.03, 4.75, 25.6], [-1.71, 3.56, 25.62], [-1.71, 2.25, 27.24], [-0.05, 5.92, 27.29], [-0.14, 4.66, 28.93], [-1.73, 3.26, 29.0], [-3.03, 3.56, 43.5], [-12.24, 10.12, 43.5], [-1.46, 6.1, 42.52], [-10.42, 12.35, 42.52], [-0.87, 2.06, 42.21], [0.82, 4.45, 41.59], [-3.16, 3.87, 41.07], [-12.1, 9.8, 41.06], [1.21, 2.51, 39.99], [0.43, 6.38, 39.99], [2.8, 4.81, 38.93], [-1.15, 4.08, 38.93], [-10.16, 10.43, 38.79], [-8.47, 12.82, 38.02], [0.64, 2.35, 37.49], [-2.37, 1.77, 37.49], [-1.38, 6.0, 36.54], [-10.49, 12.46, 36.53], [-3.08, 3.72, 35.38], [-12.12, 9.99, 35.44], [0.88, 4.54, 35.3], [-0.78, 2.18, 34.55], [-1.41, 6.4, 34.01], [-10.34, 12.07, 34.15], [3.02, 5.03, 33.02], [-1.12, 4.2, 32.77], [1.31, 2.82, 32.11], [-2.53, 1.84, 31.84], [-8.5, 12.76, 31.95], [-10.35, 10.51, 30.85], [0.19, 1.01, 30.53], [-1.49, 5.56, 30.28], [-8.1, 10.73, 43.5], [-3.79, 7.73, 43.5], [-9.91, 8.49, 42.52], [-5.35, 5.18, 42.52], [-5.94, 9.23, 42.21], [-7.63, 6.84, 41.59], [-8.23, 11.04, 41.07], [-3.64, 7.41, 41.06], [-3.86, 9.68, 39.99], [-8.02, 8.77, 39.99], [-5.66, 7.2, 38.93], [-6.22, 11.25, 38.93], [-1.71, 8.03, 38.79], [-3.4, 5.65, 38.02], [-4.44, 9.52, 37.49], [-7.44, 8.94, 37.49], [-9.83, 8.39, 36.54], [-5.42, 5.29, 36.53], [-8.17, 10.87, 35.48], [-3.69, 7.54, 35.43], [-7.69, 6.8, 35.32], [-5.96, 9.17, 34.95], [-9.91, 8.76, 34.02], [-5.47, 4.92, 34.09], [-5.77, 7.32, 33.07], [-6.39, 10.91, 33.07], [-4.13, 9.46, 31.91], [-8.1, 8.5, 31.77], [-3.58, 5.59, 32.08], [-1.74, 7.88, 31.42], [-5.88, 6.51, 30.5], [-6.69, 11.1, 30.56]], "relaxed_positions_A": [[-8.45, 11.68, 7.42], [-10.14, 10.68, 6.9], [-10.14, 14.34, 8.72], [-11.83, 8.39, 8.74], [-8.45, 11.94, 10.44], [-10.14, 10.75, 10.42], [-10.14, 9.56, 12.12], [-8.45, 13.15, 12.12], [-8.45, 11.95, 13.81], [-10.14, 10.76, 13.81], [-10.14, 9.56, 15.5], [-11.83, 8.37, 15.5], [-8.45, 11.95, 17.19], [-10.14, 10.76, 17.19], [-10.14, 14.34, 18.88], [-11.83, 8.37, 18.88], [-8.45, 11.95, 20.57], [-10.14, 10.76, 20.57], [-10.14, 9.56, 22.26], [-11.83, 8.37, 22.26], [-8.45, 11.95, 23.95], [-10.14, 10.76, 23.95], [-10.16, 9.56, 25.63], [-8.45, 13.13, 25.62], [-8.46, 11.92, 27.29], [-10.18, 10.77, 27.31], [-10.2, 9.57, 28.98], [-8.45, 13.05, 28.97], [-5.07, 6.9, 7.42], [-6.76, 5.9, 6.9], [-6.76, 9.56, 8.72], [-5.07, 8.39, 8.74], [-5.07, 7.16, 10.44], [-6.76, 5.97, 10.42], [-6.76, 4.78, 12.12], [-5.07, 8.37, 12.12], [-5.07, 7.17, 13.81], [-6.76, 5.98, 13.81], [-6.76, 4.78, 15.5], [-5.07, 8.37, 15.5], [-5.07, 7.17, 17.19], [-6.76, 5.98, 17.19], [-6.76, 9.56, 18.88], [-5.07, 8.37, 18.88], [-5.07, 7.17, 20.57], [-6.76, 5.98, 20.57], [-6.76, 4.78, 22.26], [-5.07, 8.37, 22.26], [-5.07, 7.17, 23.95], [-6.76, 5.98, 23.95], [-6.75, 4.79, 25.65], [-5.05, 8.37, 25.64], [-5.04, 7.19, 27.34], [-6.76, 6.02, 27.33], [-6.67, 4.9, 29.07], [-5.08, 8.44, 29.04], [-8.45, 6.9, 7.42], [-6.76, 10.68, 6.9], [-10.14, 9.56, 8.72], [-8.45, 8.39, 8.74], [-8.45, 7.16, 10.44], [-6.76, 10.75, 10.42], [-6.76, 9.56, 12.12], [-8.45, 8.37, 12.12], [-8.45, 7.17, 13.81], [-6.76, 10.76, 13.81], [-6.76, 9.56, 15.5], [-8.45, 8.37, 15.5], [-8.45, 7.17, 17.19], [-6.76, 10.76, 17.19], [-10.14, 9.56, 18.88], [-8.45, 8.37, 18.88], [-8.45, 7.17, 20.57], [-6.76, 10.76, 20.57], [-6.76, 9.56, 22.26], [-8.45, 8.37, 22.26], [-8.45, 7.17, 23.95], [-6.76, 10.76, 23.95], [-6.75, 9.56, 25.64], [-8.45, 8.39, 25.62], [-8.44, 7.22, 27.31], [-6.75, 10.79, 27.31], [-6.74, 9.66, 29.05], [-8.48, 8.44, 28.97], [-1.69, 6.9, 7.42], [-3.38, 5.9, 6.9], [-3.38, 9.56, 8.72], [-5.07, 3.61, 8.74], [-1.69, 7.16, 10.44], [-3.38, 5.97, 10.42], [-3.38, 4.78, 12.12], [-1.69, 8.37, 12.12], [-1.69, 7.17, 13.81], [-3.38, 5.98, 13.81], [-3.38, 4.78, 15.5], [-5.07, 3.59, 15.5], [-1.69, 7.17, 17.19], [-3.38, 5.98, 17.19], [-3.38, 9.56, 18.88], [-5.07, 3.59, 18.88], [-1.69, 7.17, 20.57], [-3.38, 5.98, 20.57], [-3.38, 4.78, 22.26], [-5.07, 3.59, 22.26], [-1.69, 7.17, 23.95], [-3.38, 5.98, 23.95], [-3.37, 4.8, 25.65], [-5.05, 3.61, 25.65], [-1.64, 7.22, 27.34], [-3.32, 6.02, 27.37], [-3.18, 4.77, 29.01], [-4.98, 3.73, 29.03], [-11.83, 11.68, 7.42], [-0.0, 1.12, 6.9], [-0.0, 4.78, 8.72], [1.69, 3.61, 8.74], [-11.83, 11.94, 10.44], [0.0, 1.19, 10.42], [0.0, 0.0, 12.12], [1.69, 3.59, 12.12], [1.69, 2.39, 13.81], [0.0, 1.2, 13.81], [0.0, 0.0, 15.5], [1.69, 3.59, 15.5], [-11.83, 11.95, 17.19], [0.0, 1.2, 17.19], [0.0, 4.78, 18.88], [1.69, 3.59, 18.88], [1.69, 2.39, 20.57], [0.0, 1.2, 20.57], [0.0, 0.0, 22.26], [1.69, 3.59, 22.26], [1.69, 2.39, 23.95], [0.0, 1.2, 23.95], [-10.14, 14.3, 25.61], [1.67, 3.57, 25.64], [1.64, 2.38, 27.35], [-0.01, 1.13, 27.29], [-10.17, 14.2, 28.94], [1.63, 3.52, 29.12], [-1.69, 2.12, 7.42], [-0.0, 5.9, 6.9], [-3.38, 4.78, 8.72], [-1.69, 3.61, 8.74], [-1.69, 2.38, 10.44], [0.0, 5.97, 10.42], [0.0, 4.78, 12.12], [-1.69, 3.59, 12.12], [-1.69, 2.39, 13.81], [0.0, 5.98, 13.81], [0.0, 4.78, 15.5], [-1.69, 3.59, 15.5], [-1.69, 2.39, 17.19], [0.0, 5.98, 17.19], [-3.38, 4.78, 18.88], [-1.69, 3.59, 18.88], [-1.69, 2.39, 20.57], [0.0, 5.98, 20.57], [0.0, 4.78, 22.26], [-1.69, 3.59, 22.26], [-1.69, 2.39, 23.95], [0.0, 5.98, 23.95], [-0.03, 4.75, 25.62], [-1.71, 3.55, 25.63], [-1.71, 2.26, 27.25], [-0.04, 5.91, 27.31], [-0.12, 4.65, 28.97], [-1.73, 3.27, 29.01], [-3.04, 3.6, 43.54], [-12.25, 10.16, 43.54], [-1.47, 6.14, 42.55], [-10.43, 12.4, 42.55], [-0.88, 2.1, 42.25], [0.81, 4.49, 41.63], [-3.17, 3.91, 41.1], [-12.11, 9.84, 41.1], [1.2, 2.56, 40.02], [0.42, 6.42, 40.02], [2.78, 4.86, 38.97], [-1.16, 4.12, 38.97], [-10.17, 10.47, 38.83], [-8.48, 12.86, 38.05], [0.62, 2.39, 37.53], [-2.38, 1.81, 37.53], [-1.39, 6.04, 36.58], [-10.5, 12.5, 36.57], [-3.07, 3.77, 35.41], [-12.11, 10.01, 35.46], [0.88, 4.59, 35.33], [-0.78, 2.18, 34.66], [-1.41, 6.44, 34.05], [-10.34, 12.18, 34.18], [2.97, 5.07, 33.04], [-1.12, 4.23, 32.85], [1.29, 2.84, 32.16], [-2.48, 1.9, 31.79], [-8.52, 12.8, 31.95], [-10.34, 10.65, 30.76], [0.23, 1.02, 30.57], [-1.47, 5.56, 30.34], [-8.11, 10.77, 43.54], [-3.8, 7.77, 43.54], [-9.92, 8.53, 42.55], [-5.36, 5.22, 42.55], [-5.95, 9.27, 42.25], [-7.64, 6.88, 41.63], [-8.24, 11.08, 41.1], [-3.66, 7.45, 41.1], [-3.87, 9.73, 40.02], [-8.04, 8.81, 40.02], [-5.67, 7.25, 38.97], [-6.23, 11.3, 38.97], [-1.72, 8.08, 38.83], [-3.41, 5.69, 38.05], [-4.45, 9.56, 37.53], [-7.45, 8.98, 37.53], [-9.84, 8.43, 36.58], [-5.43, 5.33, 36.57], [-8.18, 10.92, 35.5], [-3.7, 7.58, 35.47], [-7.67, 6.87, 35.36], [-5.95, 9.22, 34.87], [-9.91, 8.83, 33.99], [-5.44, 4.97, 34.14], [-5.77, 7.34, 33.09], [-6.36, 11.0, 33.09], [-4.09, 9.48, 31.98], [-8.03, 8.57, 31.75], [-3.59, 5.62, 32.08], [-1.73, 7.88, 31.44], [-5.94, 6.52, 30.51], [-6.62, 11.16, 30.58]], "largest_force_eV_per_A": 0.044}, "notes_on_the_results": {"warnings": ["The joined cell has rearranged, moving an atom of Ge in Y₃Ge₅ by 1.7 Å, and another search could end elsewhere."]}, "run_times": ["structure search with the learned potential PET-MAD and D3 (232 atoms): 830 s on 16 vCPUs (AMD EPYC).", "r²SCAN+rVV10 potentials and edges of a bulk crystal in our DFT code (2 atoms): 4 s on 16 vCPUs (AMD EPYC).", "HSE06 band edges of a bulk crystal in our DFT code (2 atoms): 8 s on 16 vCPUs (Intel Xeon).", "r²SCAN+rVV10 relaxation of a slab in our DFT code, 3 runs (64 to 232 atoms): 185 to 2,192 s each on 16 vCPUs (Intel Xeon).", "r²SCAN+rVV10 single point of a slab in our DFT code (232 atoms): 339 s on 60 vCPUs (Intel Xeon).", "r²SCAN+rVV10 single point of a slab in our DFT code, 2 runs (64 to 168 atoms): 90 to 235 s each on 16 vCPUs (Intel Xeon)."]}